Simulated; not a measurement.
{"formula": "Zr2Pd9Ge", "space_group": "P4/mmm", "property": "Bader charges", "method": {"name": "r²SCAN, with Bader's analysis of the density", "program": "our DFT code", "known_error": "In our tests on over 100 crystals, our DFT code's and VASP's mean charges of an element differed by 0.01 e in the median, and by about 0.3 e at most, in perchlorates, where our DFT code's match a calculation with all the electrons."}, "notes": ["Sites are numbered by element in the order of the structure's list, and are given only where an element's atoms differ by 0.05 e or more.", "A Bader charge is not an oxidation state: in a salt it's usually smaller, and in an alloy it also counts how the atoms share the space.", "Our own script averages the atoms' charges, and gives any maximum of the density on a bond between two like atoms of a non-metal or metalloid to those atoms.", "Electrons between the atoms, as in an electride, count as an atom's unless the density has a maximum there."], "structure": {"cell": {"a": 3.973, "c": 11.852}, "sites": [["Zr", "2g", 0, 0, 0.3299], ["Pd", "1c", 0.5, 0.5, 0], ["Pd", "2e", 0, 0.5, 0.5], ["Pd", "2h", 0.5, 0.5, 0.3306], ["Pd", "4i", 0, 0.5, 0.1627], ["Ge", "1a", 0, 0, 0]], "relaxed_in": "r²SCAN", "starting_structure": "a guess, made by putting other elements into a known structure and scaling its cell"}, "values": {"mean_charges_e": {"Zr": 1.82, "Pd": -0.45, "Ge": 0.43}, "charges_of_unlike_sites_e": {"Pd1": -0.18, "Pd2": -0.59, "Pd3": -0.58, "Pd4": -0.38}, "mean_basin_volumes_Å3": {"Zr": 12.3, "Pd": 16.5, "Ge": 14.2}}, "ground_state": {"method": "r²SCAN", "program": "our DFT code", "energy_above_hull_meV_per_atom": 34, "magnetic_order": "none"}, "run_times": {"this_property": ["Our DFT code, r²SCAN single point with Bader charges (12 atoms, 486 k-points): 56 s on 4 vCPUs (Intel Xeon)."]}}